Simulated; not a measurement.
{"formula": "Sc2SnAs", "space_group": "Cmcm", "property": "plasma frequency and Fermi velocity", "method": {"name": "r²SCAN", "program": "The DFT code and BoltzTraP2 26.3.1", "known_error": "In our tests on 28 metals, its plasma frequencies missed the measured ones by 13% in the median and were mostly too high, most of all in the magnets Fe and FeSn, at 1.7 and 2.6 times the measured."}, "notes": ["BoltzTraP2 interpolated the bands from 546 irreducible k-points. The sums over the Fermi surface are at 300 K, without spin–orbit coupling. The plasma frequency is Drude's, unscreened. All electrons are taken to have one mean free path λ, which isn't calculated. Correlations that make electrons heavier are left out."], "structure": {"cell": {"a": 4.074, "b": 21.795, "c": 4.018}, "sites": [["Sc", "4c", 0, 0.0673, 0.25], ["Sc", "4c", 0, 0.3099, 0.25], ["Sn", "4c", 0, 0.45, 0.25], ["As", "4c", 0, 0.1882, 0.25]], "relaxed_in": "r²SCAN", "starting_structure": "a guess, made by putting other elements into a known structure and scaling its cell"}, "values": {"plasma_frequency_eV": 2.87, "rms_fermi_velocity_1e5_m_per_s": 4.29, "resistivity_times_mean_free_path_1e-16_ohm_m2": 27.6, "lowest_plasma_frequency_eV": 2.31, "highest_plasma_frequency_eV": 3.67, "resistivity_times_mean_free_path_along_best_axis_1e-16_ohm_m2": 16.8, "resistivity_times_mean_free_path_along_worst_axis_1e-16_ohm_m2": 45.5}, "ground_state": {"method": "r²SCAN", "program": "dft", "energy_above_hull_meV_per_atom": 51, "magnetic_order": "none"}, "notes_on_the_results": {"notes": ["The plasma frequency is 3.67 eV along c, 2.41 along a and 2.31 along b, with a root mean square of 2.87. On their own k-mesh, these sums have 0.38 states per eV and atom at the Fermi level.", "The resistivity times λ is 16.8 × 10⁻¹⁶ Ω m² along c, 37.2 along a and 45.5 along b, with a harmonic mean of 27.6."]}, "run_times": {"this_property": ["r²SCAN single point with band energies (8 atoms, 240 k-points, bands at 96 k-points): 19 s on 4 vCPUs (AMD EPYC).", "r²SCAN single point with band energies, 4 runs (8 atoms, 240 k-points): from 9 s (bands at 212 k-points) to 15 s (bands at 546 k-points) on 16 vCPUs (AMD EPYC), summing to 47 s.", "BoltzTraP2, band interpolation and Boltzmann transport, 3 runs (8 atoms): from 4 s (3 bands, 96 irreducible k-points) to 4 s (4 bands, 546 irreducible k-points) on 4 vCPUs (AMD EPYC), summing to 12 s.", "Together these used 15 vCPU-minutes."]}}